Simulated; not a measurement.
{"series": "Ideal strengths of rock-salt MgO", "what_changes": "the load", "about": "These values are gathered from the members' own records, and the series may have further members that aren't given here. A pair of members is compared in the methods that have both. The methods disagree on it if two put it in opposite orders, each by more than any stated margin, and it's otherwise too close to tell if one is within that margin. Signs are counted likewise. A percentage is null where the mean size is within the margin. Agreement between methods doesn't show that they're right.", "quantities": [{"quantity": "the peak stress, in GPa", "methods_and_checks": [{"for": ["tension along [1 0 0]", "tension along [1 1 0]", "tension along [1 1 1]"], "about": "The ideal strength is the first peak of the true stress against the engineering strain, along a path that keeps the cell's periodicity and the symmetry that the load leaves. It is an upper bound for a crystal with no defects, and real ones usually fail far below it. Each functional followed its own path in VASP 6.6.1 (a patched build), but any value of HSE06's is an estimate from a single point. On the cases calculated so far, the main method missed its check against published measurements, most of them taken from abstracts or at second hand: the limit in tension should be at least the strength of the best whiskers, nanowires and sheets, and was 2.4 times that at the median of 31 axes. But it was over 10% below in 5, mostly fcc metals along [1 1 0], whose measurements are themselves doubtful. Over all, the order was right in 84% of the pairs whose measurements differ by over 30%."}, {"for": ["shear on (0 0 1) along [1 0 0]", "shear on (0 0 1) along [1 1 0]", "shear on (1 1 0) along [0 0 1]", "shear on (1 1 0) along [1 -1 0]", "shear on (1 1 1) along [-1 -1 2]", "shear on (1 1 1) along [1 -1 0]", "shear on (1 1 1) along [1 1 -2]"], "about": "The ideal strength is the first peak of the true stress against the engineering strain, along a path that keeps the cell's periodicity and the symmetry that the load leaves. It is an upper bound for a crystal with no defects, and real ones usually fail far below it. Each functional followed its own path in VASP 6.6.1 (a patched build), but any value of HSE06's is an estimate from a single point. On the cases calculated so far, the main method missed its check against published measurements, most of them taken from abstracts or at second hand: a crystal's lowest limit in shear differed from the stress at an indenter's first pop-in by 38% (1.9 GPa) at the median of 22 crystals, and was the higher in 12, and the order was right in 83% of the pairs whose measurements differ by over 30%."}], "members": [{"member": "tension along [1 0 0]", "note": "In r²SCAN the path becomes unstable at about 9.9% strain and 15.0 GPa, which is 88% of its highest stress, by a soft phonon at Γ. Beyond that the crystal would leave this path. It may fail there, or turn into a less symmetric form that carries more, which wasn't followed.", "r2SCAN": 17.1, "PBEsol": 16.0, "RPBE": 12.3, "HSE06": 16.3}, {"member": "tension along [1 1 0]", "note": "In r²SCAN the path becomes unstable at about 15.3% strain and 30.6 GPa, which is 87% of its highest stress, by a soft phonon at Γ. Beyond that the crystal would leave this path. It may fail there, or turn into a less symmetric form that carries more, which wasn't followed.", "r2SCAN": 35.1, "PBEsol": 32.6, "RPBE": 26.8, "HSE06": 34.1}, {"member": "tension along [1 1 1]", "note": "In r²SCAN the path becomes unstable at about 16.7% strain and 52.2 GPa, which is 66% of its highest stress, by a long elastic wave that runs along about (1, 0, 0) in x, y and z and moves the atoms along (0, -0.2, -1). Beyond that the crystal would leave this path. It may fail there, or turn into a less symmetric form that carries more, which wasn't followed.", "r2SCAN": 79.3, "PBEsol": 72.5, "RPBE": 64.0, "HSE06": 80.3}, {"member": "shear on (0 0 1) along [1 0 0]", "r2SCAN": 29.7, "PBEsol": 27.2, "RPBE": 23.2, "HSE06": 28.9}, {"member": "shear on (0 0 1) along [1 1 0]", "r2SCAN": 25.6, "PBEsol": 23.2, "RPBE": 20.5, "HSE06": 25.0}, {"member": "shear on (1 1 0) along [0 0 1]", "note": "In r²SCAN the path becomes unstable at about 31.0% strain and 44.2 GPa, which is 98% of its highest stress, by a long elastic wave that runs along about (-0.6, -0.7, 0.4) in x, y and z and moves the atoms along (0.3, 0.3, 0.9). Beyond that the crystal would leave this path. It may fail there, or turn into a less symmetric form that carries more, which wasn't followed.", "r2SCAN": 45.2, "PBEsol": 40.4, "RPBE": 37.5, "HSE06": 44.3}, {"member": "shear on (1 1 0) along [1 -1 0]", "note": "In r²SCAN the path becomes unstable at about 14.2% strain and 12.9 GPa, which is 81% of its highest stress, by a soft phonon at Γ. Beyond that the crystal would leave this path. It may fail there, or turn into a less symmetric form that carries more, which wasn't followed.", "r2SCAN": 16.0, "PBEsol": 15.0, "RPBE": 11.4, "HSE06": 15.2}, {"member": "shear on (1 1 1) along [-1 -1 2]", "note": "In r²SCAN the path becomes unstable at about 15.3% strain and 14.2 GPa, which is 83% of its highest stress, by a soft phonon at Γ. Beyond that the crystal would leave this path. It may fail there, or turn into a less symmetric form that carries more, which wasn't followed.", "r2SCAN": 17.1, "PBEsol": 16.0, "RPBE": 12.3, "HSE06": 16.5}, {"member": "shear on (1 1 1) along [1 -1 0]", "note": "In r²SCAN the path becomes unstable at about 16.0% strain and 16.1 GPa, which is 84% of its highest stress, by a soft phonon at Γ. Beyond that the crystal would leave this path. It may fail there, or turn into a less symmetric form that carries more, which wasn't followed.", "r2SCAN": 19.2, "PBEsol": 17.9, "RPBE": 13.8, "HSE06": 18.5}, {"member": "shear on (1 1 1) along [1 1 -2]", "note": "In r²SCAN the path becomes unstable at about 20.5% strain and 23.1 GPa, which is 77% of its highest stress, by a soft phonon at Γ. Beyond that the crystal would leave this path. It may fail there, or turn into a less symmetric form that carries more, which wasn't followed.", "r2SCAN": 30.1, "PBEsol": 28.0, "RPBE": 22.5, "HSE06": 29.1}], "agreement": {"margin": 0.2, "all methods": {"on_each_member's_sign": {"agree": 10, "disagree": 0}, "on_each_pair's_order": {"agree": 43, "disagree": 1, "too_close_to_tell": 1}}, "PBEsol against r2SCAN": {"on_each_member's_sign": {"agree": 10, "disagree": 0}, "on_each_pair's_order": {"agree": 44, "disagree": 0, "too_close_to_tell": 1}, "mean_difference": -2.56, "mean_absolute_difference_as_percent_of_the_mean_size": 8.1, "mean_absolute_difference_in_changes_between_members_as_percent_of_their_mean_size": 10.0}, "RPBE against r2SCAN": {"on_each_member's_sign": {"agree": 10, "disagree": 0}, "on_each_pair's_order": {"agree": 43, "disagree": 1, "too_close_to_tell": 1}, "mean_difference": -7.01, "mean_absolute_difference_as_percent_of_the_mean_size": 22.3, "mean_absolute_difference_in_changes_between_members_as_percent_of_their_mean_size": 16.1}, "HSE06 against r2SCAN": {"on_each_member's_sign": {"agree": 10, "disagree": 0}, "on_each_pair's_order": {"agree": 43, "disagree": 0, "too_close_to_tell": 2}, "mean_difference": -0.62, "mean_absolute_difference_as_percent_of_the_mean_size": 2.6, "mean_absolute_difference_in_changes_between_members_as_percent_of_their_mean_size": 2.5}}}, {"quantity": "the strain at the peak, in per cent", "methods_and_checks": [{"for": ["tension along [1 0 0]", "tension along [1 1 0]", "tension along [1 1 1]"], "about": "The ideal strength is the first peak of the true stress against the engineering strain, along a path that keeps the cell's periodicity and the symmetry that the load leaves. It is an upper bound for a crystal with no defects, and real ones usually fail far below it. Each functional followed its own path in VASP 6.6.1 (a patched build), but any value of HSE06's is an estimate from a single point. On the cases calculated so far, the main method missed its check against published measurements, most of them taken from abstracts or at second hand: the limit in tension should be at least the strength of the best whiskers, nanowires and sheets, and was 2.4 times that at the median of 31 axes. But it was over 10% below in 5, mostly fcc metals along [1 1 0], whose measurements are themselves doubtful. Over all, the order was right in 84% of the pairs whose measurements differ by over 30%."}, {"for": ["shear on (0 0 1) along [1 0 0]", "shear on (0 0 1) along [1 1 0]", "shear on (1 1 0) along [0 0 1]", "shear on (1 1 0) along [1 -1 0]", "shear on (1 1 1) along [-1 -1 2]", "shear on (1 1 1) along [1 -1 0]", "shear on (1 1 1) along [1 1 -2]"], "about": "The ideal strength is the first peak of the true stress against the engineering strain, along a path that keeps the cell's periodicity and the symmetry that the load leaves. It is an upper bound for a crystal with no defects, and real ones usually fail far below it. Each functional followed its own path in VASP 6.6.1 (a patched build), but any value of HSE06's is an estimate from a single point. On the cases calculated so far, the main method missed its check against published measurements, most of them taken from abstracts or at second hand: a crystal's lowest limit in shear differed from the stress at an indenter's first pop-in by 38% (1.9 GPa) at the median of 22 crystals, and was the higher in 12, and the order was right in 83% of the pairs whose measurements differ by over 30%."}], "members": [{"member": "tension along [1 0 0]", "note": "In r²SCAN the path becomes unstable at about 9.9% strain and 15.0 GPa, which is 88% of its highest stress, by a soft phonon at Γ. Beyond that the crystal would leave this path. It may fail there, or turn into a less symmetric form that carries more, which wasn't followed.", "r2SCAN": 17.5, "PBEsol": 17.5, "RPBE": 17.5}, {"member": "tension along [1 1 0]", "note": "In r²SCAN the path becomes unstable at about 15.3% strain and 30.6 GPa, which is 87% of its highest stress, by a soft phonon at Γ. Beyond that the crystal would leave this path. It may fail there, or turn into a less symmetric form that carries more, which wasn't followed.", "r2SCAN": 27.5, "PBEsol": 27.5, "RPBE": 25.0}, {"member": "tension along [1 1 1]", "note": "In r²SCAN the path becomes unstable at about 16.7% strain and 52.2 GPa, which is 66% of its highest stress, by a long elastic wave that runs along about (1, 0, 0) in x, y and z and moves the atoms along (0, -0.2, -1). Beyond that the crystal would leave this path. It may fail there, or turn into a less symmetric form that carries more, which wasn't followed.", "r2SCAN": 42.5, "PBEsol": 40.0, "RPBE": 40.0}, {"member": "shear on (0 0 1) along [1 0 0]", "r2SCAN": 24.5, "PBEsol": 24.5, "RPBE": 21.0}, {"member": "shear on (0 0 1) along [1 1 0]", "r2SCAN": 24.5, "PBEsol": 24.5, "RPBE": 21.0}, {"member": "shear on (1 1 0) along [0 0 1]", "note": "In r²SCAN the path becomes unstable at about 31.0% strain and 44.2 GPa, which is 98% of its highest stress, by a long elastic wave that runs along about (-0.6, -0.7, 0.4) in x, y and z and moves the atoms along (0.3, 0.3, 0.9). Beyond that the crystal would leave this path. It may fail there, or turn into a less symmetric form that carries more, which wasn't followed.", "r2SCAN": 33.8, "PBEsol": 33.5, "RPBE": 31.5}, {"member": "shear on (1 1 0) along [1 -1 0]", "note": "In r²SCAN the path becomes unstable at about 14.2% strain and 12.9 GPa, which is 81% of its highest stress, by a soft phonon at Γ. Beyond that the crystal would leave this path. It may fail there, or turn into a less symmetric form that carries more, which wasn't followed.", "r2SCAN": 28.0, "PBEsol": 28.0, "RPBE": 24.5}, {"member": "shear on (1 1 1) along [-1 -1 2]", "note": "In r²SCAN the path becomes unstable at about 15.3% strain and 14.2 GPa, which is 83% of its highest stress, by a soft phonon at Γ. Beyond that the crystal would leave this path. It may fail there, or turn into a less symmetric form that carries more, which wasn't followed.", "r2SCAN": 28.0, "PBEsol": 28.0, "RPBE": 24.5}, {"member": "shear on (1 1 1) along [1 -1 0]", "note": "In r²SCAN the path becomes unstable at about 16.0% strain and 16.1 GPa, which is 84% of its highest stress, by a soft phonon at Γ. Beyond that the crystal would leave this path. It may fail there, or turn into a less symmetric form that carries more, which wasn't followed.", "r2SCAN": 26.2, "PBEsol": 28.0, "RPBE": 24.5}, {"member": "shear on (1 1 1) along [1 1 -2]", "note": "In r²SCAN the path becomes unstable at about 20.5% strain and 23.1 GPa, which is 77% of its highest stress, by a soft phonon at Γ. Beyond that the crystal would leave this path. It may fail there, or turn into a less symmetric form that carries more, which wasn't followed.", "r2SCAN": 38.5, "PBEsol": 42.0, "RPBE": 38.5}], "agreement": {"margin": 2.0, "all methods": {"on_each_member's_sign": {"agree": 10, "disagree": 0}, "on_each_pair's_order": {"agree": 35, "disagree": 0, "too_close_to_tell": 10}}, "PBEsol against r2SCAN": {"on_each_member's_sign": {"agree": 10, "disagree": 0}, "on_each_pair's_order": {"agree": 35, "disagree": 0, "too_close_to_tell": 10}, "mean_difference": 0.25, "mean_absolute_difference_as_percent_of_the_mean_size": 2.8, "mean_absolute_difference_in_changes_between_members_as_percent_of_their_mean_size": 18.3}, "RPBE against r2SCAN": {"on_each_member's_sign": {"agree": 10, "disagree": 0}, "on_each_pair's_order": {"agree": 35, "disagree": 0, "too_close_to_tell": 10}, "mean_difference": -2.3, "mean_absolute_difference_as_percent_of_the_mean_size": 7.9, "mean_absolute_difference_in_changes_between_members_as_percent_of_their_mean_size": 18.3}}}]}